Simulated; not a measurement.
{"material": "R-3m NaHoS₂(10-14) on I-42d AgAlS₂(110)", "family": "junctions of semiconductors and insulators", "design": {"substrate": "AgAlS2", "film": "NaHoS2", "fit": 1}, "method": "One abrupt interface between two stoichiometric slabs in vacuum, at 0 K, with the film strained to the substrate. Indices are on the axes of each space group's standard setting. Each crystal was relaxed beforehand in r²SCAN+rVV10 in VASP. The learned potential PET-MAD ranked its faces and endings, and with D3 chose the arrangement, and but for magnetic metals and some other magnets set the film's thinning and inner displacements and each slab's far face, which DFT holds as they are. r²SCAN+rVV10 in our DFT code (PAW, 480 eV, dipole correction) relaxed up to 6 Å on each side of the interface, and the same atoms of each slab alone, for up to three pairs of endings. The values are those of the pair with the highest work of separation less the cost of its two cuts, which is the potential's less what the bare slabs gain in DFT. Band edges are those of the unstrained bulk crystals in HSE06, plus any spin–orbit shift from r²SCAN in VASP, lined up by the atoms' potentials in each slab's middle, and followed to the interface along any field there.", "check_against_measurements": {"summary": "The valence offsets were compared with published measurements on 103 pairs, whatever face was measured, and the conduction offsets on 40, many of them derived from measured gaps. They were 0.91 and 0.93 eV off (root mean square). Half of the valence offsets were within 0.38 eV, but 19 missed by over 1 eV, and the worst by 3.9 eV. Sorted afterwards, those with a face that is said to be made neutral by a partly filled plane, or with a warning of a field, did no better than predicting no change, and those with a gap of over 6 eV were about 1.2 eV off. The work and the dipole are unchecked. About a fifth of the library was added after this comparison: most of its magnets, ordered alloys and semimetals, every crystal of over 24 atoms, and those with Pr, Nd or a noble gas.", "properties": {"valence offset": {"bar": "missed, with a mean error in a change of 0.92 eV, against a bar of 0.35 and 1.76 for predicting no change", "least_change_taken_as_resolved": "0.95 eV"}, "conduction offset": {"bar": "missed, with a mean error in a change of 0.70 eV, against a bar of 0.35 and 1.42 for predicting no change", "least_change_taken_as_resolved": "0.95 eV"}}}, "known_limit": "Where our DFT code holds a lanthanide's 4f shell in the core, it uses pslibrary's PAW files with an added f projector. That projector was set by agreement with VASP, so a repeat in VASP isn't wholly independent. Our DFT code often warns that a k-mesh, which is shifted off Γ, lacks the crystal's symmetry. For 107 bulk crystals with that warning, the HSE06 gaps were within 0.1 eV of VASP's. Its effect on the slabs is untested.", "warnings": ["The 4f electrons of Ho are held in the core, as for a trivalent atom, by pslibrary's PAW files with an added f projector that was set by agreement with VASP.", "Nothing tests how far the two crystals would react in time, or whether this interface could be grown. Other faces, endings or oxygen contents can give very different values."], "substrate": {"formula": "AgAlS2", "space_group": "I-42d", "lattice_lengths_A": [5.707, 5.707, 10.278], "face": "(110)", "cells_in_the_ending": 1, "outer_planes_before_relaxing": "AgAlS, S at 0.4 Å, AgAlS at 2.1 Å, S at 2.4 Å", "on_the_relaxed_bare_face": "each element's outermost atom lies at a depth of 0.0 Å for S, 1.0 Å for Ag and 1.0 Å for Al", "hse06_gap_eV": 3.19, "r2scan_rvv10_gap_without_spin_orbit_coupling_eV": 2.51, "spin_orbit_coupling_included": true, "bare_ionisation_energy_eV": 6.93, "bare_electron_affinity_eV": 3.73}, "film": {"formula": "NaHoS2", "space_group": "R-3m", "lattice_lengths_A": [3.932, 3.932, 19.651], "face": "(10-14)", "cells_in_the_ending": 1, "outer_planes_before_relaxing": "NaHoS₂, NaHoS₂ at 2.9 Å", "on_the_relaxed_bare_face": "each element's outermost atom lies at a depth of 0.0 Å for S, 0.1 Å for Na and 0.3 Å for Ho", "note": "The lattice lengths are the unstrained crystal's, and the bare levels the strained film's.", "hse06_gap_eV": 3.11, "r2scan_rvv10_gap_without_spin_orbit_coupling_eV": 2.61, "spin_orbit_coupling_included": true, "bare_ionisation_energy_eV": 5.79, "bare_electron_affinity_eV": 2.68}, "fit": "4 cells of NaHoS₂(10-14) on 3 of AgAlS₂(110), with [1-210] along [1-10], in 124.4 Å² and 220 atoms; the film is strained by +2.6% and −3.3% in the plane and +0.5% along its normal", "values": {"valence_offset_eV": -0.6, "conduction_offset_eV": -0.68, "work_of_separation_J_per_m2": 0.84, "shortest_distance_across_A": 2.32, "interface_dipole_eV": -1.73, "alignment": "staggered (type II), with the lower conduction edge in NaHoS₂ and the higher valence edge in AgAlS₂"}, "standard_errors": {}, "definitions": {"valence_offset_eV": "The film's valence edge less the substrate's.", "conduction_offset_eV": "The film's conduction edge less the substrate's.", "work_of_separation_J_per_m2": "The energy to part the interface into two relaxed slabs, with the film still strained.", "shortest_distance_across_A": "The shortest distance between an atom of the substrate and one of the film.", "interface_dipole_eV": "How far joining raises the film's levels against the substrate's, from where a common vacuum level puts them."}, "search": ["the learned potential PET-MAD, with D3's dispersion, relaxed 32 placings, and has a work of separation of 0.85 J/m² for this one", "AgAlS₂ ends, before relaxing and in one cell of its face, in AgAlS, S at 0.4 Å, AgAlS at 2.1 Å, S at 2.4 Å", "NaHoS₂ ends, before relaxing and in one cell of its face, in NaHoS₂, NaHoS₂ at 2.9 Å", "the potential has no spin, and was given Y in place of Ho"], "other_endings": [], "bonding": "shortest distance across 2.32 Å (S–Al, the film's atom first); contacts within 1.17 times their covalent radii and 0.7 Å of both atoms' shortest: S–Al 2.4 per nm² at 2.32–2.44 Å, S–Ag 2.4 per nm² at 2.56–2.68 Å, Na–S 1.6 per nm² at 2.59–2.72 Å, Ho–S 3.2 per nm² at 2.65–2.82 Å, Ho–Ag 1.6 per nm² at 3.23–3.24 Å", "structure": {"cell_A": [[4.985, 6.348, 0.0], [-14.617, 6.348, 0.0], [0.0, 0.0, 50.4]], "symbols": "S Ag Al S S Ag Al S S Ag Al S S Ag Al S S Ag Al S S Ag Al S S Ag Al S S Ag Al S S Ag Al S S Ag Al S S Ag Al S S Ag Al S S Ag Al S S Ag Al S S Ag Al S S Ag Al S S Ag Al S S Ag Al S S Ag Al S S Ag Al S S Ag Al S S Ag Al S S Ag Al S S Ag Al S S Ag Al S S Ag Al S S Ag Al S S Na Ho S S Na Ho S S Na Ho S S Na Ho S S Na Ho S S Na Ho S S Na Ho S S Na Ho S S Na Ho S S Na Ho S S Na Ho S S Na Ho S S Na Ho S S Na Ho S S Na Ho S S Na Ho S S Na Ho S S Na Ho S S Na Ho S S Na Ho S S Na Ho S S Na Ho S S Na Ho S S Na Ho S S Na Ho S S Na Ho S S Na Ho S S Na Ho S", "substrate_atoms": 108, "positions_from_the_learned_potential_A": [[-8.43, 3.83, 7.05], [-7.83, 5.99, 8.03], [-5.12, 9.35, 8.09], [-5.63, 7.22, 7.71], [-6.56, 10.39, 9.43], [-9.1, 9.62, 9.35], [-11.34, 6.29, 9.57], [-2.69, 7.07, 9.82], [-5.92, 6.97, 11.43], [-5.58, 9.49, 11.62], [-8.08, 6.35, 11.61], [-8.19, 4.1, 11.75], [-2.45, 7.28, 13.44], [-11.35, 6.35, 13.62], [-2.32, 9.52, 13.62], [-6.71, 10.18, 13.8], [-8.43, 3.83, 15.46], [-8.08, 6.35, 15.64], [-5.59, 9.52, 15.64], [-5.72, 7.28, 15.82], [-6.49, 10.46, 17.48], [-8.86, 9.52, 17.66], [-11.35, 6.35, 17.66], [-2.67, 7.0, 17.83], [-5.9, 6.96, 19.53], [-5.48, 9.49, 19.65], [-8.07, 6.32, 19.68], [-8.09, 4.06, 19.96], [-2.46, 7.23, 21.68], [-4.81, 6.17, 21.73], [-8.95, 9.53, 21.62], [-6.84, 10.24, 21.69], [-8.74, 3.93, 23.54], [-8.53, 6.58, 23.79], [-5.91, 9.5, 23.58], [-6.03, 7.29, 23.68], [-9.98, 10.18, 7.05], [-9.38, 12.34, 8.03], [-11.65, 9.35, 8.09], [-12.16, 7.22, 7.71], [1.52, 4.04, 9.43], [-1.02, 3.28, 9.35], [1.73, 6.29, 9.57], [-9.23, 7.07, 9.82], [-12.46, 6.97, 11.43], [-12.11, 9.49, 11.62], [-14.61, 6.35, 11.61], [-9.74, 10.44, 11.75], [-8.98, 7.28, 13.44], [1.72, 6.35, 13.62], [-8.86, 9.52, 13.62], [1.37, 3.83, 13.8], [-9.98, 10.18, 15.46], [0.0, 0.0, 15.64], [2.49, 3.17, 15.64], [-12.25, 7.28, 15.82], [1.59, 4.11, 17.48], [-0.77, 3.17, 17.66], [1.72, 6.35, 17.66], [-9.2, 7.0, 17.83], [-12.51, 7.09, 19.4], [2.43, 3.27, 19.72], [-9.61, 12.67, 19.63], [-9.81, 10.45, 19.76], [-9.09, 7.3, 21.41], [-11.45, 6.39, 21.52], [-0.72, 3.07, 21.59], [1.37, 3.73, 21.94], [-10.05, 10.15, 23.47], [-9.63, 12.68, 23.74], [-12.09, 9.22, 23.71], [-12.23, 7.07, 23.74], [-1.9, 3.83, 7.05], [-1.3, 5.99, 8.03], [-3.57, 3.0, 8.09], [0.91, 7.22, 7.71], [-5.01, 4.04, 9.43], [-2.57, 9.62, 9.35], [-4.81, 6.29, 9.57], [-1.15, 0.72, 9.82], [0.61, 6.97, 11.43], [-4.03, 3.14, 11.62], [-1.54, 6.35, 11.61], [-1.66, 4.1, 11.75], [-0.9, 0.93, 13.44], [-4.82, 6.35, 13.62], [-0.77, 3.17, 13.62], [-5.16, 3.83, 13.8], [-1.89, 3.83, 15.46], [-1.55, 6.35, 15.64], [-4.04, 3.17, 15.64], [0.82, 7.28, 15.82], [-4.94, 4.11, 17.48], [-2.32, 9.52, 17.66], [-4.82, 6.35, 17.66], [-1.12, 0.65, 17.83], [0.51, 7.15, 19.41], [-4.2, 3.37, 19.97], [-1.59, 6.38, 19.73], [-1.73, 4.12, 19.86], [-0.88, 0.85, 21.47], [1.86, 6.07, 21.17], [-2.36, 9.49, 21.91], [-5.18, 3.72, 22.38], [-1.76, 3.64, 23.51], [-1.25, 6.22, 23.7], [-3.75, 2.63, 23.82], [1.22, 6.81, 23.55], [-7.32, 10.76, 43.35], [-9.48, 4.76, 43.21], [-1.36, 8.65, 43.06], [-4.1, 8.23, 43.12], [-3.97, 5.56, 40.42], [-7.21, 10.67, 40.4], [-4.2, 8.31, 40.39], [-9.38, 4.68, 40.29], [-4.2, 8.32, 37.64], [-1.39, 8.67, 37.54], [-9.41, 4.7, 37.54], [-7.14, 10.6, 37.45], [-6.92, 7.89, 34.83], [-4.12, 8.24, 34.73], [-7.15, 10.62, 34.73], [-1.31, 8.58, 34.63], [-7.15, 10.64, 32.01], [-9.33, 4.64, 31.92], [-1.32, 8.6, 31.92], [-4.03, 8.15, 31.82], [-3.83, 5.43, 29.22], [-7.04, 10.52, 29.18], [-4.05, 8.18, 29.13], [-9.26, 4.56, 29.0], [-4.0, 8.17, 26.5], [-1.33, 8.51, 26.43], [-6.68, 7.61, 26.25], [-6.75, 10.31, 25.58], [-3.75, 2.82, 43.35], [-0.92, 3.17, 43.21], [-12.41, 7.06, 43.06], [-0.53, 0.29, 43.12], [-10.04, 10.33, 40.42], [-3.64, 2.73, 40.4], [-0.63, 0.38, 40.39], [-0.83, 3.1, 40.29], [-0.63, 0.39, 37.64], [-12.44, 7.08, 37.54], [-0.86, 3.11, 37.54], [-3.57, 2.66, 37.45], [1.63, 6.31, 34.83], [-0.55, 0.3, 34.73], [-3.58, 2.68, 34.73], [-12.36, 7.0, 34.63], [-3.58, 2.71, 32.01], [-0.78, 3.05, 31.92], [-12.36, 7.02, 31.92], [-0.46, 0.22, 31.82], [-9.9, 10.21, 29.11], [-3.53, 2.64, 29.13], [-0.5, 0.25, 29.03], [-0.67, 2.98, 28.88], [-0.62, 0.35, 26.29], [-12.17, 6.8, 26.32], [1.64, 6.27, 26.14], [-3.6, 2.71, 26.14], [-9.81, 7.58, 43.35], [-6.98, 7.93, 43.21], [-3.86, 5.48, 43.06], [-6.59, 5.06, 43.12], [-1.48, 8.74, 40.42], [-9.7, 7.49, 40.4], [-6.7, 5.14, 40.39], [-6.89, 7.86, 40.29], [-6.7, 5.15, 37.64], [-3.89, 5.49, 37.54], [-6.92, 7.87, 37.54], [-9.63, 7.42, 37.45], [-9.42, 4.72, 34.83], [-6.61, 5.06, 34.73], [-9.64, 7.45, 34.73], [-3.8, 5.41, 34.63], [-9.65, 7.47, 32.01], [-6.84, 7.81, 31.92], [-3.81, 5.43, 31.92], [-6.52, 4.98, 31.82], [-1.33, 8.62, 29.23], [-9.53, 7.36, 29.04], [-6.53, 5.0, 29.13], [-6.74, 7.75, 29.01], [-6.47, 4.92, 26.45], [-3.75, 5.48, 26.34], [-9.1, 4.52, 26.27], [-9.35, 7.21, 26.16], [-1.26, 6.0, 43.35], [1.57, 6.34, 43.21], [-9.92, 10.24, 43.06], [1.96, 3.47, 43.12], [-12.53, 7.15, 40.42], [-1.15, 5.91, 40.4], [1.86, 3.55, 40.39], [1.66, 6.27, 40.29], [1.86, 3.56, 37.64], [-9.95, 10.25, 37.54], [1.63, 6.29, 37.54], [-1.08, 5.84, 37.45], [-0.86, 3.13, 34.83], [1.95, 3.48, 34.73], [-1.09, 5.86, 34.73], [-9.86, 10.17, 34.63], [-1.09, 5.88, 32.01], [1.72, 6.22, 31.92], [-9.87, 10.19, 31.92], [2.03, 3.39, 31.82], [-12.4, 7.04, 29.13], [-1.03, 5.81, 29.13], [2.02, 3.42, 29.07], [1.8, 6.13, 28.92], [1.92, 3.52, 25.95], [-9.61, 10.05, 26.17], [-0.83, 3.1, 26.15], [-1.01, 5.76, 26.33]], "relaxed_positions_A": [[-8.43, 3.83, 7.05], [-7.83, 5.99, 8.03], [-5.12, 9.35, 8.09], [-5.63, 7.22, 7.71], [-6.56, 10.39, 9.43], [-9.1, 9.62, 9.35], [-11.34, 6.29, 9.57], [-2.69, 7.07, 9.82], [-5.92, 6.97, 11.43], [-5.58, 9.49, 11.62], [-8.08, 6.35, 11.61], [-8.19, 4.1, 11.75], [-2.45, 7.28, 13.44], [-11.35, 6.35, 13.62], [-2.32, 9.52, 13.62], [-6.71, 10.18, 13.8], [-8.43, 3.83, 15.46], [-8.08, 6.35, 15.64], [-5.59, 9.52, 15.64], [-5.72, 7.28, 15.82], [-6.49, 10.46, 17.48], [-8.86, 9.52, 17.66], [-11.35, 6.35, 17.66], [-2.67, 7.0, 17.83], [-5.9, 6.98, 19.53], [-5.46, 9.51, 19.64], [-8.06, 6.32, 19.68], [-8.07, 4.06, 19.97], [-2.44, 7.23, 21.69], [-4.8, 6.18, 21.71], [-8.94, 9.53, 21.63], [-6.82, 10.24, 21.7], [-8.71, 3.93, 23.56], [-8.54, 6.58, 23.81], [-5.89, 9.49, 23.58], [-6.01, 7.28, 23.7], [-9.98, 10.18, 7.05], [-9.38, 12.34, 8.03], [-11.65, 9.35, 8.09], [-12.16, 7.22, 7.71], [1.52, 4.04, 9.43], [-1.02, 3.28, 9.35], [1.73, 6.29, 9.57], [-9.23, 7.07, 9.82], [-12.46, 6.97, 11.43], [-12.11, 9.49, 11.62], [-14.61, 6.35, 11.61], [-9.74, 10.44, 11.75], [-8.98, 7.28, 13.44], [1.72, 6.35, 13.62], [-8.86, 9.52, 13.62], [1.37, 3.83, 13.8], [-9.98, 10.18, 15.46], [0.0, 0.0, 15.64], [2.49, 3.17, 15.64], [-12.25, 7.28, 15.82], [1.59, 4.11, 17.48], [-0.77, 3.17, 17.66], [1.72, 6.35, 17.66], [-9.2, 7.0, 17.83], [-12.5, 7.07, 19.42], [2.43, 3.25, 19.72], [-9.6, 12.66, 19.63], [-9.81, 10.44, 19.77], [-9.06, 7.29, 21.43], [-11.41, 6.4, 21.56], [-0.71, 3.07, 21.58], [1.37, 3.75, 21.94], [-10.05, 10.14, 23.49], [-9.69, 12.68, 23.75], [-12.09, 9.22, 23.7], [-12.28, 7.08, 23.76], [-1.9, 3.83, 7.05], [-1.3, 5.99, 8.03], [-3.57, 3.0, 8.09], [0.91, 7.22, 7.71], [-5.01, 4.04, 9.43], [-2.57, 9.62, 9.35], [-4.81, 6.29, 9.57], [-1.15, 0.72, 9.82], [0.61, 6.97, 11.43], [-4.03, 3.14, 11.62], [-1.54, 6.35, 11.61], [-1.66, 4.1, 11.75], [-0.9, 0.93, 13.44], [-4.82, 6.35, 13.62], [-0.77, 3.17, 13.62], [-5.16, 3.83, 13.8], [-1.89, 3.83, 15.46], [-1.55, 6.35, 15.64], [-4.04, 3.17, 15.64], [0.82, 7.28, 15.82], [-4.94, 4.11, 17.48], [-2.32, 9.52, 17.66], [-4.82, 6.35, 17.66], [-1.12, 0.65, 17.83], [0.51, 7.16, 19.41], [-4.21, 3.38, 19.97], [-1.59, 6.38, 19.73], [-1.73, 4.12, 19.86], [-0.88, 0.85, 21.46], [1.85, 6.08, 21.15], [-2.34, 9.49, 21.92], [-5.17, 3.72, 22.4], [-1.73, 3.63, 23.51], [-1.23, 6.21, 23.71], [-3.73, 2.61, 23.83], [1.25, 6.79, 23.56], [-7.34, 10.78, 43.31], [-9.5, 4.78, 43.17], [-1.39, 8.67, 43.02], [-4.12, 8.25, 43.09], [-3.99, 5.58, 40.38], [-7.23, 10.69, 40.36], [-4.23, 8.33, 40.36], [-9.41, 4.7, 40.25], [-4.22, 8.34, 37.6], [-1.42, 8.69, 37.51], [-9.43, 4.72, 37.51], [-7.16, 10.62, 37.41], [-6.95, 7.91, 34.79], [-4.14, 8.26, 34.69], [-7.17, 10.64, 34.69], [-1.33, 8.6, 34.6], [-7.18, 10.66, 31.97], [-9.35, 4.66, 31.88], [-1.34, 8.62, 31.88], [-4.05, 8.17, 31.78], [-3.85, 5.45, 29.2], [-7.05, 10.53, 29.13], [-4.06, 8.19, 29.1], [-9.26, 4.56, 28.97], [-4.0, 8.17, 26.5], [-1.33, 8.51, 26.4], [-6.67, 7.6, 26.24], [-6.73, 10.3, 25.59], [-3.77, 2.84, 43.31], [-0.94, 3.19, 43.17], [-12.43, 7.08, 43.02], [-0.55, 0.31, 43.09], [-10.06, 10.35, 40.38], [-3.66, 2.75, 40.36], [-0.66, 0.4, 40.36], [-0.85, 3.12, 40.25], [-0.65, 0.41, 37.6], [-12.46, 7.1, 37.51], [-0.88, 3.13, 37.51], [-3.59, 2.68, 37.41], [1.61, 6.33, 34.79], [-0.57, 0.32, 34.69], [-3.6, 2.7, 34.69], [-12.38, 7.02, 34.6], [-3.61, 2.73, 31.97], [-0.8, 3.07, 31.88], [-12.39, 7.04, 31.88], [-0.48, 0.24, 31.78], [-9.93, 10.23, 29.11], [-3.54, 2.65, 29.1], [-0.52, 0.27, 29.0], [-0.67, 2.99, 28.85], [-0.63, 0.36, 26.3], [-12.16, 6.8, 26.34], [1.63, 6.27, 26.13], [-3.58, 2.7, 26.14], [-9.83, 7.6, 43.31], [-7.01, 7.95, 43.17], [-3.88, 5.5, 43.02], [-6.61, 5.08, 43.09], [-1.5, 8.76, 40.38], [-9.72, 7.51, 40.36], [-6.72, 5.16, 40.36], [-6.91, 7.88, 40.25], [-6.72, 5.17, 37.6], [-3.91, 5.51, 37.51], [-6.94, 7.89, 37.51], [-9.66, 7.44, 37.41], [-9.44, 4.74, 34.79], [-6.63, 5.08, 34.69], [-9.66, 7.47, 34.69], [-3.82, 5.43, 34.6], [-9.67, 7.49, 31.97], [-6.86, 7.83, 31.88], [-3.83, 5.45, 31.88], [-6.54, 5.0, 31.78], [-1.35, 8.64, 29.22], [-9.53, 7.37, 29.02], [-6.54, 5.02, 29.1], [-6.74, 7.75, 28.99], [-6.47, 4.93, 26.44], [-3.75, 5.48, 26.28], [-9.09, 4.52, 26.26], [-9.34, 7.2, 26.16], [-1.28, 6.02, 43.31], [1.55, 6.36, 43.17], [-9.94, 10.26, 43.02], [1.94, 3.49, 43.09], [-12.55, 7.17, 40.38], [-1.17, 5.93, 40.36], [1.84, 3.57, 40.36], [1.64, 6.29, 40.25], [1.84, 3.58, 37.6], [-9.97, 10.27, 37.51], [1.61, 6.31, 37.51], [-1.1, 5.86, 37.41], [-0.88, 3.15, 34.79], [1.92, 3.5, 34.69], [-1.11, 5.88, 34.69], [-9.88, 10.19, 34.6], [-1.11, 5.9, 31.97], [1.69, 6.24, 31.88], [-9.89, 10.21, 31.88], [2.01, 3.41, 31.78], [-12.42, 7.06, 29.13], [-1.04, 5.82, 29.11], [2.0, 3.44, 29.05], [1.8, 6.13, 28.9], [1.91, 3.53, 25.96], [-9.61, 10.05, 26.17], [-0.83, 3.09, 26.13], [-0.99, 5.76, 26.34]], "largest_force_eV_per_A": 0.022}, "run_times": ["structure search with the learned potential PET-MAD and D3 (220 atoms): 381 s on 16 vCPUs (AMD EPYC).", "r²SCAN+rVV10 potentials and edges of a bulk crystal in our DFT code, 2 runs (4 to 8 atoms): 4 to 5 s each on 16 vCPUs (AMD EPYC).", "HSE06 band edges of a bulk crystal in our DFT code (8 atoms): 9 s on 16 vCPUs (AMD EPYC).", "HSE06 band edges of a bulk crystal in our DFT code (4 atoms): 23 s on 16 vCPUs (Intel Xeon).", "r²SCAN+rVV10 relaxation of a slab in our DFT code, 3 runs (108 to 220 atoms): 104 to 951 s each on 16 vCPUs (Intel Xeon).", "r²SCAN+rVV10 single point of a slab in our DFT code, 3 runs (108 to 220 atoms): 46 to 464 s each on 16 vCPUs (AMD EPYC)."]}